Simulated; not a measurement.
{"formula": "Gd5As2O10I", "space_group": "C2/m", "property": "Bader charges", "method": {"name": "r²SCAN, with Bader's analysis of the density", "program": "our DFT code", "known_error": "In our tests on over 100 crystals, our DFT code's and VASP's mean charges of an element differed by 0.01 e in the median, and by about 0.3 e at most, in perchlorates, where our DFT code's match a calculation with all the electrons."}, "notes": ["Sites are numbered by element in the order of the structure's list, and are given only where an element's atoms differ by 0.05 e or more.", "A Bader charge is not an oxidation state: in a salt it's usually smaller, and in an alloy it also counts how the atoms share the space.", "Our own script averages the atoms' charges, and gives any maximum of the density on a bond between two like atoms of a non-metal or metalloid to those atoms.", "The values leave out spin–orbit coupling.", "The remaining notes are on the crystal's structure and ground state.", "The gap in r²SCAN is typically 20 to 30% too narrow, by our tests.", "r²SCAN can choose the wrong magnetic order, or give one to a crystal that really has none."], "values": {"mean_charges_e": {"Gd": 2.16, "As": 1.7, "O": -1.36, "I": -0.66}, "charges_of_unlike_sites_e": {"Gd1": 2.21, "Gd2": 2.15, "Gd3": 2.15}, "mean_basin_volumes_Å3": {"Gd": 15.0, "As": 14.3, "O": 14.0, "I": 35.8}}, "structure": {"cell": {"a": 12.246, "b": 5.639, "c": 9.038, "beta": 116.51}, "sites": [["Gd", "2a", 0, 0, 0], ["Gd", "4i", 0.256, 0, 0.8806], ["Gd", "4i", 0.4977, 0, 0.7126], ["As", "4i", 0.2204, 0, 0.3852], ["O", "4i", 0.365, 0, 0.3927], ["O", "8j", 0.1189, 0.2536, 0.9141], ["O", "8j", 0.1438, 0.236, 0.2399], ["I", "2c", 0, 0, 0.5]], "relaxed_in": "r²SCAN", "starting_structure": "a guess, made by putting other elements into another crystal's structure, and relaxing or resizing it with learned potentials"}, "ground_state": {"method": "r²SCAN", "program": "our DFT code", "energy_above_hull_meV_per_atom": 0, "magnetic_order": "antiferromagnetic"}, "run_times": {"this_property": ["Our DFT code, r²SCAN single point with Bader charges (36 atoms, 80 k-points, spin-polarised): 1.8 min on 16 vCPUs (Intel Xeon)."]}}